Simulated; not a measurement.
{"property": "nucleation of a metal on a surface: a small cluster, flat against heaped", "metal": "Ag", "atoms": 2, "substrate": "Ag(111)", "series": ["Ag clusters on Ag(111), by the number of atoms", "Clusters of 2 atoms on Ag(111), by the metal", "Clusters of 2 Ag atoms, by the substrate"], "slab": "The slab was cut from the bulk crystal, and its lowest 32 atoms are held. Its cell has 64 atoms.", "method": "Plane-wave PAW DFT, with a dipole correction, a 3×3 k-mesh and 0.15 eV of Gaussian smearing, from which the energies are extrapolated to none. r²SCAN+rVV10 (cutoff 450 eV) chose the structures. RPBE (420 eV) and PBEsol (420 eV) relaxed those again wherever they give a value, with no wider search. Each of these has its own lattice constant. In the DFT code each final energy had a search for lower electronic states with collinear spins, which doesn't try every magnetic order. There is no spin–orbit, zero-point or thermal term, and no vibrations were calculated. The free atom is in each method's lowest state, which needn't be the real atom's.", "search": "The learned potentials PET-MAD-S v1.6.0 and PET-OMat-S v1.0.0 (with D3) relaxed 200 random, grown and altered starts, and any that split or came within 4.3 Å of its periodic image was dropped. r²SCAN+rVV10 at 450 eV on a 2×2 k-mesh shifted off Γ began to relax 6 of their low structures, and went on with 3, of which 2 had the full settings. A potential also chose some of the relaxations' steps, but every structure here ends on DFT's own forces (at most 0.06 eV/Å, or 0.08 in the other relaxed methods).", "definitions": "A cluster is heaped if an atom sits on top of others, or stands over 1.2 Å above one and clearly further from the slab, so an upright one counts. Any other is called flat, and can be tilted, puckered or even three-dimensional. Either may be a saddle. One under which a bond of the slab has parted counts apart, as reacted. Reactions, alloying and defects weren't searched for. But for their difference, the energies are of the lower of flat and heaped, and a positive binding is a gain.", "known_errors": "This method missed our own marks against measurements. In r²SCAN+rVV10, dimers' binding on metals had a median error of 47% (0.09 eV; always guessing the measured median gives 34%), too strong in 6 of 14, with the right sign in 10 of 11 changes over 0.1 eV. Lone atoms' binding, nearly all on metals, had a median error of 26% (0.53 eV; always guessing the measured median gives 15%), too strong in 21 of 26, with the right sign in 48 of 62 changes over 0.1 eV. Whether the flat cluster of six is the lower gave the observed wetting in 50 of 59 pairs, and wrongly said 'wets' in 9 and 'does not wet' in 0, while guessing that metals alone are wetted gets 50. No nitride, silica or passivated face was among these. A search of twice the effort from another seed, on 25 random pairs of this sort, ended over 0.1 eV lower for 8 of 129 structures and as much higher for 1 (by at most 1.2 eV, or 11% of that one's binding against free atoms). It found 6 forms that the first hadn't, and missed 3. With a denser mesh (and a metal one layer thicker) or a wider sheet, the binding per atom of 12 clusters of four against free atoms moved by at most 0.09 eV (2%). Heaped less flat moved by at most 0.11 eV (10% of its mean size), but for one case whose new search missed the lowest heap, by 2.0 eV.", "energies_eV": {"binding per atom, against lone adatoms": {"r²SCAN+rVV10": 0.07, "RPBE": 0.03, "PBEsol": 0.08}, "binding of the last atom, against a lone adatom": {"r²SCAN+rVV10": 0.14, "RPBE": 0.05, "PBEsol": 0.16}, "energy per atom over the bulk metal": {"r²SCAN+rVV10": 0.7, "RPBE": 0.45, "PBEsol": 0.67}, "binding per atom, against free atoms": {"r²SCAN+rVV10": 2.47, "RPBE": 1.57, "PBEsol": 2.42}}, "agreement_on_the_sign": {"binding per atom, against lone adatoms": "too close to tell, as a value is within 0.04 eV of zero"}, "forms_not_found": {"heaped": "The potentials' search gave no heaped structure, so DFT tried none."}, "structures_in_r²SCAN+rVV10": {"surface_cell_ang": [[11.53, 0.0], [5.77, 9.99]], "flat": {"shape": "a line", "raised_atoms": 0, "distances_between_neighbours_ang": [2.77], "each_atom's_nearest_in_the_slab_ang": ["Ag 2.73, Ag 2.74, Ag 2.75", "Ag 2.73, Ag 2.74, Ag 2.75"], "heights_over_the_clean_slab's_highest_atom_but_H_ang": [2.13, 2.13], "largest_move_of_a_slab_atom_but_H_ang": 0.08, "bader_charge_e": 0.01, "atoms'_Hirshfeld_moments_muB": [0.0, 0.0], "moment_of_the_cell_muB": 0.0, "work_function_eV": 4.09, "binding_within_the_cluster_lifted_off_and_frozen_eV": 1.62, "binding_of_that_frozen_cluster_to_the_slab_eV": 3.32, "distance_to_its_periodic_image_ang": 8.8, "atoms_from_its_middle_ang": ["Ag -1.39 0.00 0.00", "Ag 1.39 0.00 0.00"], "nearest_slab_atoms_ang": ["Ag 0.00 -0.86 -2.19", "Ag 1.45 1.72 -2.14", "Ag -1.45 1.72 -2.13", "Ag -2.92 -0.83 -2.13", "Ag 2.92 -0.83 -2.13"]}}, "lone_adatom": {"binding_against_the_free_atom_eV": {"r²SCAN+rVV10": 2.4, "RPBE": 1.54, "PBEsol": 2.34}, "in_r²SCAN+rVV10": {"each_atom's_nearest_in_the_slab_ang": ["Ag 2.71, Ag 2.71, Ag 2.71"], "heights_over_the_clean_slab's_highest_atom_but_H_ang": [2.09], "largest_move_of_a_slab_atom_but_H_ang": 0.05, "bader_charge_e": 0.02, "atoms'_Hirshfeld_moments_muB": [0.0], "moment_of_the_cell_muB": 0.0, "work_function_eV": 4.22}}, "free_atom's_unpaired_electrons": {"r²SCAN+rVV10": 1.0, "RPBE": 1.0, "PBEsol": 1.0}, "bulk_metal_cohesive_energy_eV": {"r²SCAN+rVV10": 3.17, "RPBE": 2.02, "PBEsol": 3.09}, "clean_slab_in_r²SCAN+rVV10": {"work_function_eV": 4.53}, "run_times": ["search for a cluster's structures on the learned potential PET-MAD-S v1.6.0, 2 runs (65 to 66 atoms): 110 to 323 s each on 8 vCPUs (AMD EPYC).", "search for a cluster's structures on the learned potential PET-OMat-S v1.0.0, 2 runs (65 to 66 atoms): 60 to 220 s each on 8 vCPUs (AMD EPYC).", "r²SCAN+rVV10 points of a first look at a cluster (first steps chosen on PET-MAD-S v1.6.0, corrected to them), in the DFT code, 5 runs (65 to 66 atoms): 99 to 160 s each on 8 vCPUs (AMD EPYC, AMD EPYC 9755, Intel Xeon).", "r²SCAN+rVV10 points of a first look at a cluster (first steps chosen on PET-OMat-S v1.0.0, corrected to them), in the DFT code, 5 runs (65 to 66 atoms): 113 to 186 s each on 8 vCPUs (AMD EPYC, Intel Xeon).", "r²SCAN+rVV10 points that relax a cluster, with the search for lower states (first steps chosen on PET-OMat-S v1.0.0, corrected to them), in the DFT code, 3 runs (65 to 66 atoms): 593 to 932 s each on 16 vCPUs (AMD EPYC 9755, Intel Xeon 6975P-C, Intel Xeon Platinum 8488C).", "RPBE points that relax a cluster, with the search for lower states (first steps chosen on PET-OMat-S v1.0.0, corrected to them), in the DFT code, 2 runs (65 to 66 atoms): 364 to 623 s each on 16 vCPUs (AMD EPYC, Intel Xeon).", "PBEsol points that relax a cluster, with the search for lower states (first steps chosen on PET-OMat-S v1.0.0, corrected to them), in the DFT code, 2 runs (65 to 66 atoms): 232 to 274 s each on 16 vCPUs (AMD EPYC, Intel Xeon).", "r²SCAN+rVV10 single points of a cluster lifted off its slab, with the search for lower states, in the DFT code (2 atoms): 42 s on 8 vCPUs (AMD EPYC).", "r²SCAN+rVV10 relaxation of a bulk metal in the DFT code (1 atoms): 8 s on 8 vCPUs (AMD EPYC).", "r²SCAN+rVV10 relaxation of a clean slab (64 atoms): 332 s on 16 vCPUs (AMD EPYC).", "test of whether clusters break a slab's bonds, on the learned potential PET-MAD-S v1.6.0 (68 atoms): 91 s on 4 vCPUs (AMD EPYC).", "test of whether clusters break a slab's bonds, on the learned potential PET-OMat-S v1.0.0 (68 atoms): 60 s on 4 vCPUs (AMD EPYC).", "r²SCAN+rVV10 points that relax a cluster, with the search for lower states (first steps chosen on PET-MAD-S v1.6.0, corrected to them), in the DFT code (65 atoms): 736 s on 16 vCPUs (Intel Xeon 6975P-C).", "RPBE relaxation of a bulk metal in the DFT code (1 atoms): 8 s on 8 vCPUs (AMD EPYC).", "RPBE relaxation of a clean slab, 2 runs (64 atoms): 20 to 197 s each on 16 vCPUs (AMD EPYC).", "PBEsol relaxation of a bulk metal in the DFT code (1 atoms): 8 s on 8 vCPUs (AMD EPYC).", "PBEsol relaxation of a clean slab, 2 runs (64 atoms): 19 to 202 s each on 16 vCPUs (AMD EPYC).", "r²SCAN+rVV10 single point of a clean slab, with the search for lower states, in the DFT code (64 atoms): 331 s on 16 vCPUs (AMD EPYC).", "r²SCAN+rVV10 states of a free atom in the DFT code (1 atoms): 28 s on 8 vCPUs (AMD EPYC).", "RPBE single point of a clean slab, with the search for lower states, in the DFT code (64 atoms): 211 s on 16 vCPUs (AMD EPYC).", "RPBE states of a free atom in the DFT code (1 atoms): 10 s on 8 vCPUs (AMD EPYC).", "PBEsol single point of a clean slab, with the search for lower states, in the DFT code (64 atoms): 175 s on 16 vCPUs (AMD EPYC).", "PBEsol states of a free atom in the DFT code (1 atoms): 9 s on 8 vCPUs (AMD EPYC)."]}